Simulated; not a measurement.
{"material": "amorphous Si₅₈Y₃₇Ti₅ oxide", "family": "silicate, aluminate and oxynitride glasses", "design": {"Al": 0, "Mg": 0, "Sr": 0, "La": 0, "Y": 37, "Sc": 0, "Ta": 0, "Ti": 5, "nitrogen": 0}, "nominal_atomic_percent": {"Si": 20.6, "Y": 13.14, "Ti": 1.78, "O": 64.48}, "method": "One small cell of this glass, which a learned potential quenched from the melt. r²SCAN in the DFT code relaxed the atoms without spin, in a cell whose volume the potential had set, and HSE06 was run on the result. A gap lies between a cell's highest filled and lowest empty levels at Γ, so tail and defect states count. The formation energy is from the elements' crystals and O₂ and N₂ molecules, with no correction. The quench is many orders of magnitude faster than any real melt's, and the glass has no hydrogen or pores, so a deposited film may be denser or lighter. This composition may crystallise or unmix when it is really melted.", "check_against_measurements": "None of these values has been checked against measurements.", "atoms_in_the_cell": {"O": 51, "Si": 17, "Ti": 1, "Y": 10}, "shows_crystalline_order": false, "formation_energy_ev_per_atom": -3.25, "r2scan_gap_ev": 3.308, "hse06_gap_ev": 4.649, "relaxation": {"converged": true, "steps": 7, "energy_change_ev": -0.092, "largest_force_left_ev_per_angstrom": 0.053}, "structure_from_the_learned_potential": {"cubic_cell_side_angstrom": 10.324, "positions_angstrom": {"O": [[8.577, 3.266, 9.136], [1.874, 1.464, 7.573], [7.976, 6.366, 9.583], [2.946, 7.836, 10.313], [3.732, 2.041, 9.326], [4.362, 7.245, 5.972], [1.67, 1.748, 4.324], [6.046, 9.287, 3.286], [3.591, 5.206, 4.165], [1.532, 3.674, 9.03], [8.455, 6.081, 5.11], [5.127, 1.516, 6.609], [7.564, 9.838, 1.248], [1.07, 6.885, 2.265], [10.031, 8.159, 4.672], [6.466, 1.948, 9.911], [1.278, 4.175, 3.156], [1.958, 9.542, 3.307], [2.634, 1.615, 1.922], [7.737, 10.224, 5.578], [6.126, 5.81, 3.897], [3.013, 4.594, 1.284], [0.565, 7.158, 9.371], [9.713, 2.865, 4.383], [3.611, 3.647, 7.319], [5.503, 6.831, 0.379], [6.346, 3.508, 7.731], [3.89, 0.41, 4.121], [9.427, 2.358, 1.679], [10.069, 8.898, 2.332], [10.228, 5.013, 0.514], [5.516, 1.128, 1.983], [5.193, 3.415, 2.996], [5.575, 6.287, 8.191], [2.039, 7.337, 4.381], [0.198, 6.343, 6.722], [0.296, 0.882, 9.65], [8.134, 6.976, 2.68], [9.971, 0.041, 7.19], [7.78, 1.495, 3.429], [7.609, 10.295, 8.309], [3.849, 7.254, 2.319], [1.777, 9.315, 8.403], [4.793, 8.828, 8.121], [8.582, 8.145, 6.848], [6.226, 4.487, 10.078], [4.921, 9.273, 0.786], [8.055, 4.272, 3.072], [1.358, 3.967, 5.81], [5.45, 3.747, 5.401], [2.913, 6.931, 7.975]], "Si": [[7.748, 5.773, 3.66], [4.523, 7.371, 7.568], [0.868, 0.346, 8.229], [5.082, 3.117, 6.831], [0.9, 8.197, 3.367], [6.983, 3.324, 9.198], [2.507, 0.795, 3.325], [4.289, 7.757, 0.846], [1.969, 7.838, 9.033], [8.432, 9.795, 6.975], [8.726, 2.763, 3.106], [2.621, 2.709, 8.313], [5.083, 4.599, 4.052], [0.963, 3.212, 4.474], [9.432, 7.16, 5.867], [6.028, 9.96, 1.774], [6.396, 6.082, 9.601]], "Ti": [[2.483, 5.66, 2.61]], "Y": [[9.544, 7.033, 0.959], [8.58, 1.03, 10.279], [4.029, 8.456, 4.174], [5.384, 0.439, 8.52], [4.51, 2.774, 1.02], [10.001, 5.086, 8.727], [5.792, 1.458, 4.28], [8.326, 9.411, 3.533], [1.032, 3.256, 0.944], [2.303, 5.856, 6.006]]}}, "structure_relaxed_by_dft": {"cubic_cell_side_angstrom": 10.324, "positions_angstrom": {"O": [[8.544, 3.275, 9.162], [1.872, 1.468, 7.563], [7.983, 6.349, 9.563], [2.94, 7.882, 10.309], [3.715, 2.067, 9.337], [4.367, 7.171, 5.959], [1.668, 1.72, 4.309], [6.058, 9.275, 3.289], [3.587, 5.179, 4.139], [1.511, 3.678, 9.015], [8.468, 6.088, 5.12], [5.123, 1.505, 6.645], [7.555, 9.853, 1.243], [1.065, 6.869, 2.282], [10.028, 8.165, 4.655], [6.442, 1.963, 9.942], [1.292, 4.153, 3.142], [1.984, 9.522, 3.289], [2.669, 1.624, 1.926], [7.709, 10.226, 5.576], [6.141, 5.796, 3.923], [3.009, 4.619, 1.264], [0.566, 7.144, 9.389], [9.727, 2.858, 4.388], [3.59, 3.646, 7.31], [5.518, 6.88, 0.365], [6.318, 3.509, 7.756], [3.915, 0.402, 4.113], [9.461, 2.376, 1.689], [10.083, 8.899, 2.315], [10.212, 4.99, 0.525], [5.521, 1.123, 2.013], [5.228, 3.407, 3.005], [5.584, 6.301, 8.187], [2.037, 7.332, 4.395], [0.218, 6.35, 6.71], [0.272, 0.895, 9.611], [8.137, 6.972, 2.68], [9.963, 0.066, 7.146], [7.786, 1.511, 3.409], [7.613, 10.306, 8.311], [3.851, 7.258, 2.312], [1.736, 9.316, 8.4], [4.784, 8.836, 8.033], [8.6, 8.158, 6.855], [6.199, 4.505, 10.094], [4.915, 9.3, 0.799], [8.074, 4.277, 3.081], [1.376, 3.948, 5.792], [5.429, 3.718, 5.408], [2.908, 6.94, 7.978]], "Si": [[7.761, 5.773, 3.674], [4.517, 7.357, 7.548], [0.848, 0.357, 8.196], [5.058, 3.105, 6.851], [0.901, 8.191, 3.365], [6.95, 3.338, 9.225], [2.534, 0.784, 3.319], [4.282, 7.786, 0.845], [1.954, 7.841, 9.028], [8.426, 9.81, 6.966], [8.744, 2.771, 3.11], [2.607, 2.714, 8.312], [5.088, 4.59, 4.059], [0.979, 3.187, 4.468], [9.445, 7.176, 5.87], [6.031, 9.959, 1.794], [6.396, 6.089, 9.599]], "Ti": [[2.466, 5.63, 2.613]], "Y": [[9.553, 7.028, 0.964], [8.585, 1.08, 10.293], [4.009, 8.443, 4.175], [5.389, 0.417, 8.543], [4.521, 2.752, 1.044], [9.975, 5.083, 8.749], [5.826, 1.46, 4.305], [8.339, 9.4, 3.522], [1.059, 3.245, 0.949], [2.301, 5.846, 6.004]]}}, "run_times": ["a learned potential's quench at 7 K/ps in LAMMPS, 4 melts to a run, 4 runs (397 atoms): 3,460 to 4,140 s each on 4 vCPUs (AMD EPYC).", "a learned potential's quench of 6 small cells in LAMMPS (79 atoms): 236 s on 4 vCPUs (AMD EPYC).", "r²SCAN relaxation, 6 runs (79 to 84 atoms): 36 to 75 s each on 16 vCPUs (AMD EPYC, Intel Xeon).", "r²SCAN single point, 6 runs (79 to 84 atoms): 6 to 13 s each on 16 vCPUs (AMD EPYC).", "HSE06 single point, 6 runs (79 to 84 atoms): 13 to 25 s each on 16 vCPUs (AMD EPYC, Intel Xeon)."]}